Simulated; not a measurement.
{"formula": "Ba3Sr2Si2N6", "space_group": "C2/c", "property": "elastic stiffness", "method": {"name": "r²SCAN, from the stresses under strains of about 1% with the atoms relaxed, at 0 K", "program": "dft", "known_error": "In our tests of r²SCAN on semiconductors and insulators without moments, the bulk modulus was typically 6% from the measured one (167 crystals), and the shear modulus 4%, mostly too high (57)."}, "notes": ["The constants are the independent ones, in Voigt's notation, with x along a and y in the plane of a and b.", "The first three moduli are a polycrystal's, as Hill's means of Reuss's and Voigt's bounds, and they give the sound speeds and the Debye temperature. The hydrostatic bulk modulus is a single crystal's, in the limit of zero pressure. The minimum conductivity is Cahill's estimate of what vibrations alone would carry in the same solid fully disordered, at high temperature, and isn't the crystal's.", "An elastically stable crystal can still have unstable vibrations.", "The remaining notes are on the crystal's structure and ground state.", "The gap in r²SCAN is typically 20 to 30% too narrow, by our tests."], "structure": {"cell": {"a": 10.289, "b": 6.895, "c": 13.564, "beta": 100.5}, "sites": [["Ba", "4e", 0, 0.1032, 0.25], ["Ba", "8f", 0.0576, 0.2336, 0.9918], ["Sr", "8f", 0.1548, 0.4377, 0.7128], ["Si", "8f", 0.2235, 0.3561, 0.4241], ["N", "8f", 0.0683, 0.4482, 0.3744], ["N", "8f", 0.1601, 0.0841, 0.6509], ["N", "8f", 0.2168, 0.0943, 0.4447]], "relaxed_in": "r²SCAN", "starting_structure": "a guess, made by putting other elements into another crystal's structure, and relaxing or resizing it with learned potentials"}, "values": {"bulk_modulus_GPa": 81.4, "shear_modulus_GPa": 34.4, "young_modulus_GPa": 90.4, "poisson_ratio": 0.31, "elastically_stable": true, "elastic_constants_GPa": {"C11": 149, "C12": 64.6, "C13": 50.9, "C22": 95.1, "C23": 65.0, "C33": 142, "C44": 41.2, "C55": 38.3, "C66": 33.4, "C15": 1.0, "C25": -8.4, "C35": -8.0, "C46": -8.0}, "density_g_per_cm3": 5.11, "hydrostatic_bulk_modulus_GPa": 79.7, "bulk_modulus_bounds_GPa": [79.7, 83.1], "shear_modulus_bounds_GPa": [32.4, 36.3], "universal_anisotropy_index": 0.64, "bulk_over_shear_modulus": 2.37, "young_moduli_along_x_y_z_GPa": [104, 51.4, 96.9], "linear_compressibilities_along_x_y_z_per_TPa": [2.71, 6.74, 3.1], "longitudinal_sound_speed_km_per_s": 4.99, "transverse_sound_speed_km_per_s": 2.59, "mean_sound_speed_km_per_s": 2.9, "debye_temperature_K": 329, "minimum_lattice_thermal_conductivity_W_per_m_K": 0.82}, "ground_state": {"method": "r²SCAN", "program": "dft", "energy_above_hull_meV_per_atom": 0, "magnetic_order": "none"}, "run_times": {"this_property": ["r²SCAN relaxation in a fixed cell for the elastic constants, 9 runs (26 atoms, 42 k-points): from 10 s (4 steps) to 51 s (6 steps) on 16 vCPUs, summing to 4.3 min."]}}